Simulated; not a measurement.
{"material": "I-42d AgAlS₂(110) on I4₁/amd HfSiO₄(101)", "family": "junctions of semiconductors and insulators", "design": {"substrate": "HfSiO4", "film": "AgAlS2", "fit": 1}, "method": "One abrupt interface between two stoichiometric slabs in vacuum, at 0 K, with the film strained to the substrate. Each crystal was relaxed beforehand in r²SCAN+rVV10 in VASP. The learned potential PET-MAD ranked its faces and endings, and with D3 chose the arrangement, and but for a ferromagnet set the film's thinning and inner displacements and each slab's far face, which DFT holds as they are. r²SCAN+rVV10 in our DFT code (PAW, 480 eV, dipole correction) relaxed up to 6 Å on each side of the interface, and the same atoms of each slab alone, for up to three pairs of endings. The values are those of the pair with the highest work of separation less what its two cuts cost in the potential. Band edges are those of the unstrained bulk crystals in HSE06, plus any spin–orbit shift from r²SCAN in VASP, lined up by the atoms' potentials in each slab's middle, and followed to the interface along any field there.", "check_against_measurements": {"summary": "The valence offsets were compared with published measurements on 103 pairs, whatever face was measured, and the conduction offsets on 40, many of them derived from measured gaps. They were 0.91 and 0.93 eV off (root mean square). Half of the valence offsets were within 0.38 eV, but 19 missed by over 1 eV, and the worst by 3.9 eV. Sorted afterwards, those with a face that is said to be made neutral by a partly filled plane, or with a warning of a field, did no better than predicting no change, and those with a gap of over 6 eV were about 1.2 eV off. The work and the dipole are unchecked. About a fifth of the library was added after this comparison: most of its magnets, ordered alloys and semimetals, every crystal of over 24 atoms, and those with Pr, Nd or a noble gas.", "properties": {"valence offset": {"bar": "missed, with a mean error in a change of 0.92 eV, against a bar of 0.35 and 1.76 for predicting no change", "least_change_taken_as_resolved": "0.95 eV"}, "conduction offset": {"bar": "missed, with a mean error in a change of 0.70 eV, against a bar of 0.35 and 1.42 for predicting no change", "least_change_taken_as_resolved": "0.95 eV"}}}, "known_limit": "Our DFT code often warns that a k-mesh, which is shifted off Γ, lacks the crystal's symmetry. For 107 bulk crystals with that warning, the HSE06 gaps were within 0.1 eV of VASP's. Its effect on the slabs is untested.", "warnings": ["Nothing tests whether the two crystals would react, or whether this interface could be grown. Other faces, endings or oxygen contents can give very different values."], "substrate": {"formula": "HfSiO4", "space_group": "I4_1/amd", "lattice_lengths_A": [6.557, 6.557, 5.963], "face": "(101)", "cells_in_the_ending": 1, "outer_planes_before_relaxing": "Hf, O₃ at 0.4 Å, SiO at 1.1 Å, SiO at 2.2 Å", "hse06_gap_eV": 7.29, "spin_orbit_coupling_included": true, "bare_ionisation_energy_eV": 7.26, "bare_electron_affinity_eV": -0.03}, "film": {"formula": "AgAlS2", "space_group": "I-42d", "lattice_lengths_A": [5.707, 5.707, 10.278], "face": "(110)", "cells_in_the_ending": 1, "outer_planes_before_relaxing": "AgAlS, S at 0.4 Å, AgAlS at 2.1 Å, S at 2.4 Å", "hse06_gap_eV": 3.19, "spin_orbit_coupling_included": true, "bare_ionisation_energy_eV": 6.93, "bare_electron_affinity_eV": 3.74}, "fit": "2 cells of AgAlS₂(110) on 3 of HfSiO₄(101), with [1-11] along [010], in 87.2 Å² and 252 atoms; the film is strained by +4.8% and +0.2% in the plane and −2.4% along its normal", "values": {"valence_offset_eV": 2.25, "conduction_offset_eV": -1.85, "work_of_separation_J_per_m2": 1.21, "shortest_distance_across_A": 1.83, "interface_dipole_eV": 1.92, "alignment": "straddling (type I), with the lower conduction edge in AgAlS₂ and the higher valence edge in AgAlS₂"}, "standard_errors": {}, "definitions": {"valence_offset_eV": "The film's valence edge less the substrate's.", "conduction_offset_eV": "The film's conduction edge less the substrate's.", "work_of_separation_J_per_m2": "The energy to part the interface into two relaxed slabs, with the film still strained.", "shortest_distance_across_A": "The shortest distance between an atom of the substrate and one of the film.", "interface_dipole_eV": "How far joining raises the film's levels against the substrate's, from where a common vacuum level puts them."}, "search": ["the learned potential PET-MAD, with D3's dispersion, relaxed 32 placings, and has a work of separation of 1.21 J/m² for this one", "HfSiO₄ ends, before relaxing and in one cell of its face, in Hf, O₃ at 0.4 Å, SiO at 1.1 Å, SiO at 2.2 Å", "AgAlS₂ ends, before relaxing and in one cell of its face, in AgAlS, S at 0.4 Å, AgAlS at 2.1 Å, S at 2.4 Å"], "other_endings": [], "bonding": "shortest distance across 1.83 Å (Al–O, the film's atom first); contacts within 1.17 times their covalent radii and 0.7 Å of both atoms' shortest: Al–O 4.6 per nm² at 1.83–2.04 Å, S–Hf 4.6 per nm² at 2.45–2.75 Å, Ag–Hf 1.1 per nm² at 3.10 Å", "structure": {"cell_A": [[-3.9, 5.271, 0.0], [-8.737, -10.542, 0.0], [0.0, 0.0, 51.84]], "symbols": "Hf O O O O Si Si O O O O Hf Hf O O O O Si Si O O O O Hf Hf O O O O Si Si O O O O Hf Hf O O O O Si Si O O O O Hf Hf O O O O Si Si O O O O Hf Hf O O O O Si Si O O O O Hf Hf O O O O Si Si O O O O Hf Hf O O O O Si Si O O O O Hf Hf O O O O Si Si O O O O Hf Hf O O O O Si Si O O O O Hf Hf O O O O Si Si O O O O Hf Hf O O O O Si Si O O O O Hf Hf O O O O Si Si O O O O Hf Hf O O O O Si Si O O O O Hf Hf O O O O Si Si O O O O Hf S Ag Al S S Ag Al S S Ag Al S S Ag Al S S Ag Al S S Ag Al S S Ag Al S S Ag Al S S Ag Al S S Ag Al S S Ag Al S S Ag Al S S Ag Al S S Ag Al S S Ag Al S S Ag Al S S Ag Al S S Ag Al S", "substrate_atoms": 180, "positions_from_the_learned_potential_A": [[-2.62, -1.94, 6.69], [-3.99, -0.5, 6.52], [-5.54, 1.6, 6.52], [-4.25, -3.15, 6.98], [-1.06, -0.79, 7.34], [-6.85, -5.07, 7.26], [-4.17, -3.08, 8.56], [-2.84, -2.1, 8.71], [-6.72, -4.97, 8.94], [-5.44, -2.5, 9.37], [-3.99, -4.47, 9.37], [-1.31, -0.97, 9.66], [-5.74, -4.24, 10.73], [-5.55, 2.54, 11.08], [-3.1, -0.78, 11.08], [-0.35, -0.26, 11.34], [-4.27, -3.16, 11.83], [-2.96, -2.19, 11.85], [-0.21, -0.15, 12.96], [-6.03, -4.46, 12.98], [-2.82, -2.09, 13.47], [-7.02, 0.39, 13.75], [-5.58, -1.56, 13.75], [-4.58, -3.38, 14.06], [-1.82, -1.35, 15.16], [-4.88, -5.12, 15.47], [-6.33, -3.17, 15.47], [-3.57, -2.64, 15.75], [-0.37, -0.27, 16.24], [-6.19, -4.58, 16.26], [-3.43, -2.54, 17.37], [-2.13, -1.57, 17.39], [-6.05, -4.47, 17.88], [-4.74, -1.99, 18.16], [-3.29, -3.94, 18.16], [-0.68, -0.5, 18.47], [-5.04, -3.73, 19.57], [-4.88, 3.03, 19.88], [-2.43, -0.29, 19.88], [-6.8, -5.03, 20.17], [-3.59, -2.66, 20.66], [-2.29, -1.69, 20.68], [-6.66, -4.92, 21.78], [-5.35, -3.96, 21.8], [-2.17, -1.59, 22.31], [-6.34, 0.89, 22.59], [-4.92, -1.07, 22.56], [-3.89, -2.88, 22.91], [-1.16, -0.84, 23.99], [-4.17, -4.62, 24.33], [-5.64, -2.69, 24.3], [-2.97, -2.03, 24.74], [-6.8, -5.07, 24.95], [-5.49, -4.08, 25.1], [-2.74, -1.98, 26.38], [-1.35, -1.12, 26.34], [-5.49, -4.04, 26.7], [-3.72, -1.14, 27.41], [-6.61, 1.82, 27.02], [-7.08, -5.24, 27.06], [-9.75, -7.21, 6.69], [-11.12, -5.77, 6.52], [-8.77, -8.94, 6.52], [-2.64, 2.13, 6.98], [-8.19, -6.06, 7.34], [-5.23, 0.2, 7.26], [-2.56, 2.19, 8.56], [-9.96, -7.37, 8.71], [-5.11, 0.3, 8.94], [-3.82, 2.77, 9.37], [-2.38, 0.81, 9.37], [-8.43, -6.24, 9.66], [-4.12, 1.03, 10.73], [-8.78, -8.01, 11.08], [-10.22, -6.05, 11.08], [-7.47, -5.53, 11.34], [-2.65, 2.11, 11.83], [-10.09, -7.46, 11.85], [-7.33, -5.42, 12.96], [-4.41, 0.81, 12.98], [-9.95, -7.36, 13.47], [-1.51, 0.39, 13.75], [-3.97, 3.71, 13.75], [-2.96, 1.89, 14.06], [-8.94, -6.62, 15.16], [-3.27, 0.15, 15.47], [-4.71, 2.1, 15.47], [-1.96, 2.63, 15.75], [-7.49, -5.54, 16.24], [-4.58, 0.69, 16.26], [-10.56, -7.81, 17.37], [-9.25, -6.84, 17.39], [-4.44, 0.8, 17.88], [-3.12, 3.28, 18.16], [-1.68, 1.33, 18.16], [-7.8, -5.77, 18.47], [-3.43, 1.54, 19.57], [-8.11, -7.51, 19.88], [-9.55, -5.56, 19.88], [-5.18, 0.24, 20.17], [-1.98, 2.61, 20.66], [-9.41, -6.96, 20.68], [-5.04, 0.35, 21.78], [-3.74, 1.31, 21.8], [-9.28, -6.86, 22.28], [-0.84, 0.89, 22.57], [-3.3, 4.21, 22.57], [-2.29, 2.39, 22.88], [-8.3, -6.14, 23.95], [-2.58, 0.67, 24.31], [-4.1, 2.58, 24.22], [-10.02, -7.4, 24.59], [-5.18, 0.16, 25.0], [-3.91, 1.21, 25.06], [-9.91, -7.33, 26.23], [-8.56, -6.36, 26.23], [-3.89, 1.38, 26.63], [-11.14, -6.61, 26.94], [-9.67, -8.73, 26.94], [-5.52, 0.21, 27.11], [-8.14, -1.94, 6.69], [-5.61, -5.77, 6.52], [-7.16, -3.67, 6.52], [-9.76, -3.15, 6.98], [-6.58, -0.79, 7.34], [-12.36, -5.07, 7.26], [-9.68, -3.08, 8.56], [-8.35, -2.1, 8.71], [-12.23, -4.97, 8.94], [-7.05, -7.77, 9.37], [-9.5, -4.47, 9.37], [-6.82, -0.97, 9.66], [-11.25, -4.24, 10.73], [-7.16, -2.73, 11.08], [-8.61, -0.78, 11.08], [-5.86, -0.26, 11.34], [-9.78, -3.16, 11.83], [-8.47, -2.19, 11.85], [-5.72, -0.15, 12.96], [-11.54, -4.46, 12.98], [-8.34, -2.09, 13.47], [-8.64, -4.88, 13.75], [-7.19, -6.83, 13.75], [-10.09, -3.38, 14.06], [-7.33, -1.35, 15.16], [-10.4, -5.12, 15.47], [-7.94, -8.44, 15.47], [-9.08, -2.64, 15.75], [-5.88, -0.27, 16.24], [-11.7, -4.58, 16.26], [-8.94, -2.54, 17.37], [-7.64, -1.57, 17.39], [-11.56, -4.47, 17.88], [-6.35, -7.27, 18.16], [-8.8, -3.94, 18.16], [-6.19, -0.5, 18.47], [-10.56, -3.73, 19.57], [-6.5, -2.24, 19.88], [-7.94, -0.29, 19.88], [-12.31, -5.03, 20.17], [-9.1, -2.66, 20.66], [-7.8, -1.69, 20.68], [-12.17, -4.92, 21.78], [-10.86, -3.96, 21.8], [-7.68, -1.6, 22.3], [-7.96, -4.38, 22.56], [-6.52, -6.34, 22.55], [-9.41, -2.88, 22.86], [-6.68, -0.88, 23.98], [-9.69, -4.61, 24.27], [-7.25, -7.92, 24.25], [-8.39, -2.22, 24.68], [-12.28, -5.0, 24.98], [-10.98, -4.04, 25.03], [-8.24, -2.09, 26.3], [-6.96, -1.1, 26.28], [-10.82, -3.87, 26.64], [-5.68, -6.85, 27.09], [-8.23, -3.5, 27.22], [-8.65, -10.43, 27.1], [-4.56, 1.73, 45.32], [-5.54, -4.4, 44.41], [-4.2, -0.11, 44.29], [-5.62, -1.8, 44.67], [-2.39, -0.58, 43.06], [-5.53, 2.09, 43.03], [-9.41, -9.59, 42.91], [-7.62, 0.49, 42.69], [-5.76, -2.17, 41.05], [-3.88, -0.4, 40.97], [-5.0, -4.3, 40.89], [-4.35, 2.16, 40.74], [-7.52, 0.85, 39.11], [-0.7, 0.94, 38.9], [-5.76, 2.29, 38.95], [-2.58, -0.84, 38.78], [-4.52, 1.8, 37.12], [-5.07, -4.33, 37.0], [-3.81, -0.34, 36.95], [-5.57, -1.79, 36.79], [-2.41, -0.47, 35.17], [-5.81, 2.26, 34.96], [-9.39, -9.57, 35.01], [-7.69, 0.48, 34.84], [-5.66, -2.12, 33.23], [-3.61, -0.53, 32.86], [-5.06, -4.29, 33.03], [-4.29, 2.01, 32.92], [-3.72, -4.44, 31.22], [-7.28, -1.75, 31.37], [-5.65, 1.97, 31.11], [-2.27, -1.13, 30.73], [-4.37, 1.32, 29.38], [-5.61, -4.03, 29.51], [-3.88, -0.96, 29.21], [-5.97, -1.57, 29.17], [-6.97, -6.17, 45.32], [-3.13, 3.51, 44.41], [-10.52, -2.75, 44.29], [-11.94, -4.44, 44.67], [-8.7, -3.21, 43.06], [-7.95, -5.82, 43.03], [-7.0, -1.68, 42.91], [-10.04, -7.42, 42.69], [-12.08, -4.8, 41.05], [-10.2, -3.04, 40.97], [-11.32, -6.93, 40.89], [-6.77, -5.75, 40.74], [-9.94, -7.06, 39.11], [-7.02, -1.7, 38.9], [-8.18, -5.61, 38.95], [-8.89, -3.47, 38.78], [-6.94, -6.11, 37.12], [-2.66, 3.58, 37.0], [-10.13, -2.98, 36.95], [-11.89, -4.42, 36.79], [-8.73, -3.11, 35.17], [-8.23, -5.65, 34.96], [-6.97, -1.66, 35.01], [-10.1, -7.43, 34.84], [-12.02, -4.8, 33.21], [-10.06, -2.98, 32.78], [-11.36, -6.96, 33.02], [-6.86, -5.7, 32.84], [-9.94, -7.08, 31.29], [-9.44, -9.54, 31.05], [-8.31, -5.48, 31.07], [-8.92, -3.4, 30.52], [-7.05, -6.21, 29.36], [-2.78, 3.29, 29.27], [-9.98, -3.18, 28.13], [-11.6, -4.57, 29.3]], "relaxed_positions_A": [[-2.62, -1.94, 6.69], [-3.99, -0.5, 6.52], [-5.54, 1.6, 6.52], [-4.25, -3.15, 6.98], [-1.06, -0.79, 7.34], [-6.85, -5.07, 7.26], [-4.17, -3.08, 8.56], [-2.84, -2.1, 8.71], [-6.72, -4.97, 8.94], [-5.44, -2.5, 9.37], [-3.99, -4.47, 9.37], [-1.31, -0.97, 9.66], [-5.74, -4.24, 10.73], [-5.55, 2.54, 11.08], [-3.1, -0.78, 11.08], [-0.35, -0.26, 11.34], [-4.27, -3.16, 11.83], [-2.96, -2.19, 11.85], [-0.21, -0.15, 12.96], [-6.03, -4.46, 12.98], [-2.82, -2.09, 13.47], [-7.02, 0.39, 13.75], [-5.58, -1.56, 13.75], [-4.58, -3.38, 14.06], [-1.82, -1.35, 15.16], [-4.88, -5.12, 15.47], [-6.33, -3.17, 15.47], [-3.57, -2.64, 15.75], [-0.37, -0.27, 16.24], [-6.19, -4.58, 16.26], [-3.43, -2.54, 17.37], [-2.13, -1.57, 17.39], [-6.05, -4.47, 17.88], [-4.74, -1.99, 18.16], [-3.29, -3.94, 18.16], [-0.68, -0.5, 18.47], [-5.04, -3.73, 19.57], [-4.88, 3.03, 19.88], [-2.43, -0.29, 19.88], [-6.8, -5.03, 20.17], [-3.59, -2.66, 20.66], [-2.29, -1.69, 20.68], [-6.66, -4.92, 21.78], [-5.35, -3.96, 21.8], [-2.17, -1.59, 22.31], [-6.35, 0.89, 22.58], [-4.92, -1.07, 22.56], [-3.89, -2.87, 22.92], [-1.16, -0.84, 24.0], [-4.18, -4.62, 24.32], [-5.65, -2.69, 24.29], [-2.98, -2.03, 24.74], [-6.8, -5.07, 24.95], [-5.49, -4.08, 25.09], [-2.74, -1.98, 26.37], [-1.35, -1.13, 26.31], [-5.5, -4.02, 26.7], [-3.71, -1.13, 27.41], [-6.62, 1.82, 27.0], [-7.09, -5.22, 27.07], [-9.75, -7.21, 6.69], [-11.12, -5.77, 6.52], [-8.77, -8.94, 6.52], [-2.64, 2.13, 6.98], [-8.19, -6.06, 7.34], [-5.23, 0.2, 7.26], [-2.56, 2.19, 8.56], [-9.96, -7.37, 8.71], [-5.11, 0.3, 8.94], [-3.82, 2.77, 9.37], [-2.38, 0.81, 9.37], [-8.43, -6.24, 9.66], [-4.12, 1.03, 10.73], [-8.78, -8.01, 11.08], [-10.22, -6.05, 11.08], [-7.47, -5.53, 11.34], [-2.65, 2.11, 11.83], [-10.09, -7.46, 11.85], [-7.33, -5.42, 12.96], [-4.41, 0.81, 12.98], [-9.95, -7.36, 13.47], [-1.51, 0.39, 13.75], [-3.97, 3.71, 13.75], [-2.96, 1.89, 14.06], [-8.94, -6.62, 15.16], [-3.27, 0.15, 15.47], [-4.71, 2.1, 15.47], [-1.96, 2.63, 15.75], [-7.49, -5.54, 16.24], [-4.58, 0.69, 16.26], [-10.56, -7.81, 17.37], [-9.25, -6.84, 17.39], [-4.44, 0.8, 17.88], [-3.12, 3.28, 18.16], [-1.68, 1.33, 18.16], [-7.8, -5.77, 18.47], [-3.43, 1.54, 19.57], [-8.11, -7.51, 19.88], [-9.55, -5.56, 19.88], [-5.18, 0.24, 20.17], [-1.98, 2.61, 20.66], [-9.41, -6.96, 20.68], [-5.04, 0.35, 21.78], [-3.74, 1.31, 21.8], [-9.28, -6.86, 22.28], [-0.84, 0.89, 22.56], [-3.29, 4.21, 22.56], [-2.29, 2.39, 22.89], [-8.3, -6.14, 23.95], [-2.58, 0.68, 24.3], [-4.1, 2.58, 24.21], [-10.02, -7.4, 24.59], [-5.18, 0.15, 24.99], [-3.91, 1.21, 25.06], [-9.91, -7.32, 26.23], [-8.57, -6.35, 26.22], [-3.9, 1.39, 26.63], [-11.15, -6.6, 26.92], [-9.67, -8.73, 26.93], [-5.52, 0.22, 27.12], [-8.14, -1.94, 6.69], [-5.61, -5.77, 6.52], [-7.16, -3.67, 6.52], [-9.76, -3.15, 6.98], [-6.58, -0.79, 7.34], [-12.36, -5.07, 7.26], [-9.68, -3.08, 8.56], [-8.35, -2.1, 8.71], [-12.23, -4.97, 8.94], [-7.05, -7.77, 9.37], [-9.5, -4.47, 9.37], [-6.82, -0.97, 9.66], [-11.25, -4.24, 10.73], [-7.16, -2.73, 11.08], [-8.61, -0.78, 11.08], [-5.86, -0.26, 11.34], [-9.78, -3.16, 11.83], [-8.47, -2.19, 11.85], [-5.72, -0.15, 12.96], [-11.54, -4.46, 12.98], [-8.34, -2.09, 13.47], [-8.64, -4.88, 13.75], [-7.19, -6.83, 13.75], [-10.09, -3.38, 14.06], [-7.33, -1.35, 15.16], [-10.4, -5.12, 15.47], [-7.94, -8.44, 15.47], [-9.08, -2.64, 15.75], [-5.88, -0.27, 16.24], [-11.7, -4.58, 16.26], [-8.94, -2.54, 17.37], [-7.64, -1.57, 17.39], [-11.56, -4.47, 17.88], [-6.35, -7.27, 18.16], [-8.8, -3.94, 18.16], [-6.19, -0.5, 18.47], [-10.56, -3.73, 19.57], [-6.5, -2.24, 19.88], [-7.94, -0.29, 19.88], [-12.31, -5.03, 20.17], [-9.1, -2.66, 20.66], [-7.8, -1.69, 20.68], [-12.17, -4.92, 21.78], [-10.86, -3.96, 21.8], [-7.67, -1.6, 22.3], [-7.97, -4.38, 22.55], [-6.51, -6.34, 22.55], [-9.41, -2.88, 22.88], [-6.67, -0.88, 23.99], [-9.7, -4.61, 24.28], [-7.24, -7.92, 24.25], [-8.39, -2.22, 24.67], [-12.29, -5.0, 24.98], [-10.99, -4.03, 25.05], [-8.25, -2.08, 26.29], [-6.97, -1.09, 26.27], [-10.84, -3.86, 26.65], [-5.7, -6.83, 27.06], [-8.25, -3.49, 27.2], [-8.66, -10.43, 27.12], [-4.54, 1.72, 45.32], [-5.53, -4.41, 44.42], [-4.19, -0.12, 44.29], [-5.6, -1.81, 44.68], [-2.37, -0.59, 43.07], [-5.52, 2.08, 43.03], [-9.4, -9.6, 42.91], [-7.61, 0.48, 42.7], [-5.74, -2.17, 41.06], [-3.87, -0.41, 40.97], [-4.99, -4.3, 40.9], [-4.34, 2.15, 40.74], [-7.5, 0.84, 39.11], [-0.69, 0.93, 38.9], [-5.74, 2.28, 38.95], [-2.56, -0.85, 38.78], [-4.51, 1.79, 37.13], [-5.06, -4.34, 37.0], [-3.79, -0.35, 36.95], [-5.55, -1.8, 36.79], [-2.4, -0.48, 35.17], [-5.79, 2.25, 34.96], [-9.37, -9.58, 35.01], [-7.67, 0.47, 34.84], [-5.64, -2.12, 33.23], [-3.58, -0.54, 32.88], [-5.05, -4.3, 33.05], [-4.28, 2.0, 32.91], [-3.72, -4.47, 31.23], [-7.27, -1.8, 31.38], [-5.66, 1.96, 31.12], [-2.27, -1.14, 30.7], [-4.4, 1.31, 29.37], [-5.59, -4.07, 29.53], [-3.9, -0.96, 29.22], [-5.98, -1.61, 29.13], [-6.96, -6.18, 45.32], [-3.11, 3.5, 44.42], [-10.51, -2.76, 44.29], [-11.92, -4.45, 44.68], [-8.69, -3.22, 43.07], [-7.93, -5.83, 43.03], [-6.98, -1.69, 42.91], [-10.03, -7.43, 42.7], [-12.06, -4.81, 41.06], [-10.18, -3.05, 40.97], [-11.3, -6.94, 40.9], [-6.76, -5.76, 40.74], [-9.92, -7.07, 39.11], [-7.0, -1.71, 38.9], [-8.16, -5.62, 38.95], [-8.88, -3.48, 38.78], [-6.93, -6.12, 37.13], [-2.64, 3.57, 37.0], [-10.11, -2.99, 36.95], [-11.87, -4.43, 36.79], [-8.71, -3.12, 35.17], [-8.21, -5.66, 34.96], [-6.95, -1.67, 35.01], [-10.09, -7.44, 34.84], [-12.0, -4.81, 33.22], [-9.98, -2.98, 32.82], [-11.35, -6.97, 33.04], [-6.84, -5.71, 32.83], [-9.94, -7.1, 31.29], [-9.42, -9.57, 31.09], [-8.3, -5.51, 31.08], [-8.9, -3.44, 30.5], [-7.03, -6.24, 29.36], [-2.76, 3.22, 29.28], [-10.02, -3.15, 28.14], [-11.6, -4.59, 29.3]], "largest_force_eV_per_A": 0.063}, "run_times": ["structure search with the learned potential PET-MAD and D3 (252 atoms): 933 s on 16 vCPUs (AMD EPYC).", "r²SCAN+rVV10 potentials and edges of a bulk crystal in our DFT code, 2 runs (8 to 12 atoms): 5 to 7 s each on 16 vCPUs (AMD EPYC).", "HSE06 band edges of a bulk crystal in our DFT code, 2 runs (8 to 12 atoms): 9 to 29 s each on 16 vCPUs (AMD EPYC, Intel Xeon).", "r²SCAN+rVV10 relaxation of a slab in our DFT code, 3 runs (72 to 252 atoms): 55 to 1,374 s each on 16 vCPUs (AMD EPYC).", "r²SCAN+rVV10 single point of a slab in our DFT code, 3 runs (72 to 252 atoms): 27 to 326 s each on 16 vCPUs (AMD EPYC)."]}